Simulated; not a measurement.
{"series": "A film of wurtzite AlN (0001), 8 cation planes thick, at the polar bulk's lattice, between Mo(110) electrodes, polarised upwards, with one N moved from the film's outermost layer into the electrode", "what_changes": "the defect's depth, from the bottom", "about": "These values are gathered from the members' own records, and the series may have further members that aren't given here. A pair of members is compared in the methods that have both. The methods disagree on it if two put it in opposite orders, each by more than any stated margin, and it's otherwise too close to tell if one is within that margin. Signs are counted likewise. A percentage is null where the mean size is within the margin. Agreement between methods doesn't show that they're right.", "quantities": [{"quantity": "the energy to make the defect, in eV", "methods_and_checks": ["Each is a shorted, periodic stack at 0 K, relaxed in r²SCAN+rVV10 in VASP from one domain, with interfaces that the learned potential PET-MAD proposed. The other methods are single points on that structure. The electrodes are strained onto the film, by amounts and in cells that can differ between members. An alloy is one ordered arrangement. A stack with an electrode of pure Fe, Co or Ni has collinear spin, and any other has no spin, even if it's magnetic. A defect can trade electrons with the electrodes, and a charged one is then a sheet of charge, which can cost more than a dilute one would. These energies have no measured values to be checked against. Faces of nearly the same energy can have very different barriers, and the search can miss a lower one. Between HfO₂, Hf₀.₅Zr₀.₅O₂ and ZrO₂ on one electrode, beyond the usual shift between those films, 30% of the barriers differed by over 0.25 eV (14% of their mean), and the worst by 2.5 eV, which can reverse the change on switching. So such a difference may come from the face that was found, and not from the film or electrode."], "members": [{"member": "at the bottom face", "note": "There is one in 42 Å², and the emptied site is -0.5 Å above the bottom cation plane and the atom is -3.5 Å above the bottom cation plane. It has doubts on a distorted electrode.", "r²SCAN+rVV10": 3.23, "PBEsol": 2.55, "LDA": 2.53, "RPBE": 2.96}, {"member": "at the top face", "note": "There is one in 42 Å², and the emptied site is 16.9 Å above the bottom cation plane and the atom is 21.0 Å above the bottom cation plane. It has doubts on a distorted electrode.", "r²SCAN+rVV10": 2.96, "PBEsol": 2.42, "LDA": 2.44, "RPBE": 2.6}], "agreement": {"margin": 0.05, "all methods": {"on_each_member's_sign": {"agree": 2, "disagree": 0}, "on_each_pair's_order": {"agree": 1, "disagree": 0}}, "PBEsol against r²SCAN+rVV10": {"on_each_member's_sign": {"agree": 2, "disagree": 0}, "on_each_pair's_order": {"agree": 1, "disagree": 0}, "mean_difference": -0.61, "mean_absolute_difference_as_percent_of_the_mean_size": 19.7, "mean_absolute_difference_in_changes_between_members_as_percent_of_their_mean_size": 51.9}, "LDA against r²SCAN+rVV10": {"on_each_member's_sign": {"agree": 2, "disagree": 0}, "on_each_pair's_order": {"agree": 1, "disagree": 0}, "mean_difference": -0.61, "mean_absolute_difference_as_percent_of_the_mean_size": 19.7, "mean_absolute_difference_in_changes_between_members_as_percent_of_their_mean_size": 66.7}, "RPBE against r²SCAN+rVV10": {"on_each_member's_sign": {"agree": 2, "disagree": 0}, "on_each_pair's_order": {"agree": 1, "disagree": 0}, "mean_difference": -0.315, "mean_absolute_difference_as_percent_of_the_mean_size": 10.2, "mean_absolute_difference_in_changes_between_members_as_percent_of_their_mean_size": 33.3}}}]}